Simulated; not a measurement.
{"property": "binding of a point defect to a dislocation", "host": "Mo", "host_structure": "bcc", "dislocation": "1/2⟨111⟩ edge dislocation", "burgers_vector": "1/2⟨111⟩, 2.71 Å long", "line": "⟨112⟩", "glide_plane": "{110}", "defect": "V in place of Mo", "series": ["Substitutes for Mo, and its vacancy, at the 1/2⟨111⟩ edge dislocation in Mo, by defect", "V in place of Mo at the dislocations of Mo, by dislocation", "Substitutional V at the 1/2⟨111⟩ edge dislocation in bcc elements, by host"], "definition": "The defect's energy in the perfect crystal less that at its best place found at the core, each over the same cell without it, so that a positive value means attraction. The defect is defined by the atoms added and removed, and may take any shape.", "cell": "A periodic cell of 609 atoms, 7.7 Å long along the line, has two straight dislocations of opposite sign. Each lies 24 Å from the nearest other, and the cell was strained to cancel its mean normal stresses across the line, which leaves shear stresses of up to 0.1 GPa. One dislocation takes the defect.", "method": "Plane-wave PAW DFT in our DFT code, at 0 K, with no vibrations or spin–orbit coupling. Every run has a cutoff of 330 eV (the middle of its fade, and below the program's default for many elements) and Gaussian smearing of 0.25 eV. PBEsol relaxed the structures, at its own lattice. The values in r²SCAN and RPBE are single points on those, scaled to each one's own volume. Each supercell's energy follows our DFT code's search for lower electronic states, magnetic ones included. The reference is a perfect supercell of 216 atoms with the same length along the line. Forces are under 0.02 eV/Å, with the atoms over 11 Å across the line from the defect held, on a 1×1×2 k-mesh that is shifted by a quarter step. Half-shifted meshes of 2×2×8 and 3×3×8 in the two cells, run from the same moments with no new search, change PBEsol's binding by +0.03 eV, which is added to each method's value. They also decide between places within 0.08 eV.", "search": "At the core the learned potential PET-OMat made 48 relaxations, from unlike sites and from random leaps. DFT relaxed 6 structures: the lowest of those and some sites picked for their strain or bonding. The perfect crystal was searched likewise, with 1 in DFT.", "known_errors": "This kind of calculation narrowly missed its check against measurements. r²SCAN gave 9 of 13 bindings within a factor of 1.5 (median error 18%), while H in Al, N in Fe, O in Ta and Ag in Al were 36 to 70% too weak. Differences between like cases had 13 of 16 signs right, but a median error of 53%, where 50% was allowed. That covers only the hosts Al, Fe, Ni, Cu, Ag, Ta and W. In a test with embedded-atom potentials, this cell bound a vacancy 6% more strongly in W and 2% more strongly in Fe than a cell over twice as wide. In 5 DFT repeats, a line at least half as long again changed the binding by 0.015 eV (3%) on average. In 11 random cases, a search twice as wide and from another seed changed none by over 0.03 eV (3%). On nine bindings in Al, Cu, Mo and W, eight of them in smaller cells, r²SCAN in VASP differed by 0.012 eV (2%) on average, and by at most 0.035 eV (9%). On 27 in Al, Nb and Ta it differed by 0.029 eV (4%) on average, and most for Fe, whose moments differed too: by 0.12 eV (14%) in Ta, and by 0.23 eV in Nb, where our DFT code found no binding. In 58 tests of r²SCAN, PBEsol and RPBE on small cells, these settings gave forces within 0.5% of those at 600 eV with the default cores.", "binding_energy_eV": {"PBEsol": 0.29, "r²SCAN": 0.31, "RPBE": 0.25}, "agreement": "All find attraction. They span 0.06 eV, or 21% of their mean size.", "by_place": {"about": "PBEsol's binding at each unlike place that it relaxed, on the relaxations' mesh, plus the finer meshes' change of the best place's binding. So the other rows can be 0.1 eV off.", "columns": ["x from the core's middle (Å)", "y", "the clean site's volume (% over the crystal's)", "nearest atoms", "binding (eV)"], "rows": [[0.6, -0.7, -3.4, "9 Mo at 2.38–2.94 Å", 0.29], [1.5, -0.6, -2.9, "9 Mo at 2.38–2.96 Å", 0.28], [-1.8, -0.6, -2.7, "9 Mo at 2.38–2.97 Å", 0.26], [-0.2, -2.9, -4.9, "14 Mo at 2.55–3.09 Å", 0.19], [-4.7, -13.9, 0.0, "14 Mo at 2.68–3.13 Å", 0.0, "between the dislocations"], [0.4, 1.8, 15.5, "9 Mo at 2.58–3.19 Å", -0.26]]}, "structures_in_PBEsol": {"about": "Of the main states. Atoms are given in Å from the guest, with z along the line, and at the core y normal to {110}. The crystal's nearest neighbours are 2.71 Å apart. A Löwdin charge depends on its basis, and suits only a comparison of the two places.", "clean_core": {"atoms_unlike_the_crystal's_by_common_neighbour_analysis_in_7.67_ang_of_line": {"other": 12}}, "at_the_core": {"ang_from_the_core's_middle": 0.9, "side": "the extra half-plane's (compressed)", "clean_site's_Voronoi_volume_percent_over_the_crystal's": -3.4, "nearest_atoms": "9 Mo at 2.38–2.94 Å", "ang_off_its_site": 0.06, "host_atoms_that_moved_over_0.3_bonds": 0, "Lowdin_charge_e": 0.27, "moment_added_to_the_cell_muB": 0.0, "atoms": ["V 0.00 0.00 0.00", "Mo -2.38 0.12 -0.09", "Mo 2.42 0.23 0.02", "Mo -0.80 -2.17 1.24", "Mo 0.91 -2.14 -1.30", "Mo -0.16 2.37 -1.23", "Mo 0.83 0.08 2.56", "Mo -0.80 0.05 -2.58", "Mo 0.85 2.42 1.29", "Mo -1.59 0.07 2.48", "Mo 1.64 0.14 -2.52", "Mo 1.77 -2.10 1.25", "Mo -1.66 -2.16 -1.31", "Mo -2.51 2.46 1.21", "Mo 2.84 2.53 -1.27"]}, "in_the_perfect_crystal": {"nearest_atoms": "14 Mo at 2.69–3.12 Å", "ang_off_its_site": 0.0, "host_atoms_that_moved_over_0.3_bonds": 0, "Lowdin_charge_e": 0.31, "moment_added_to_the_cell_muB": 0.0, "atoms": ["V 0.00 0.00 0.00", "Mo -0.90 2.20 1.27", "Mo 0.90 -2.20 -1.27", "Mo 2.69 0.00 0.00", "Mo -0.90 -2.20 1.27", "Mo 0.90 2.20 -1.27", "Mo -2.69 0.00 0.00", "Mo 0.90 0.00 2.54", "Mo -0.90 0.00 -2.54", "Mo -1.80 -2.20 -1.27", "Mo 1.80 2.20 1.27", "Mo -1.80 2.20 -1.27", "Mo 1.80 -2.20 1.27", "Mo -1.80 0.00 2.55", "Mo 1.80 0.00 -2.55"]}}, "run_times": ["PBEsol relaxation of the host alone in the dipole's cell, with a search for lower electronic states, in our DFT code (609 atoms): 185 s on one H200.", "a search of a defect's sites and shapes, with the learned potential PET-OMat, 2 runs (216 to 609 atoms): 54 to 63 s each on 16 vCPUs (AMD EPYC).", "PBEsol relaxation of the defect in the dipole's cell, with a search for lower electronic states, in our DFT code, 3 runs (609 atoms): 192 to 206 s each on one H100.", "PBEsol relaxation of the defect in the dipole's cell, with a search for lower electronic states, in our DFT code, 3 runs (609 atoms): 178 to 201 s each on one H200.", "PBEsol single point of the host alone in the dipole's cell, on a finer mesh, in our DFT code (609 atoms): 98 s on one H100.", "PBEsol single point of the defect in the dipole's cell, on a finer mesh, in our DFT code (609 atoms): 130 s on one H100.", "PBEsol single point of the defect in the dipole's cell, on a finer mesh, in our DFT code, 2 runs (609 atoms): 94 to 99 s each on one H200.", "r²SCAN single point of the defect in the dipole's cell, with a search for lower electronic states, in our DFT code (609 atoms): 393 s on one H200.", "r²SCAN single point of the host alone in the dipole's cell, with a search for lower electronic states, in our DFT code (609 atoms): 339 s on one H100.", "RPBE single point of the defect in the dipole's cell, with a search for lower electronic states, in our DFT code (609 atoms): 165 s on one H100.", "RPBE single point of the host alone in the dipole's cell, with a search for lower electronic states, in our DFT code (609 atoms): 151 s on one H200.", "PBEsol relaxation of the host alone in the perfect supercell, with a search for lower electronic states, in our DFT code (216 atoms): 730 s on 16 vCPUs (AMD EPYC).", "PBEsol relaxation of the defect in the perfect supercell, with a search for lower electronic states, in our DFT code (216 atoms): 1,116 s on 16 vCPUs (AMD EPYC).", "PBEsol single point of the host alone in the perfect supercell, on a finer mesh, in our DFT code (216 atoms): 25 s on one H200.", "PBEsol single point of the defect in the perfect supercell, on a finer mesh, in our DFT code (216 atoms): 31 s on one H200.", "r²SCAN single point of the defect in the perfect supercell, with a search for lower electronic states, in our DFT code (216 atoms): 1,620 s on 16 vCPUs (AMD EPYC).", "r²SCAN single point of the host alone in the perfect supercell, with a search for lower electronic states, in our DFT code (216 atoms): 1,361 s on 16 vCPUs (AMD EPYC).", "RPBE single point of the defect in the perfect supercell, with a search for lower electronic states, in our DFT code (216 atoms): 1,319 s on 16 vCPUs (AMD EPYC).", "RPBE single point of the host alone in the perfect supercell, with a search for lower electronic states, in our DFT code (216 atoms): 723 s on 16 vCPUs (AMD EPYC)."]}